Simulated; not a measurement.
{"property": "segregation of a dopant, solute or vacancy to a planar fault", "host": "Rh", "host_structure": "fcc", "fault": "intrinsic stacking fault on (1 1 1)", "guest": "a vacancy of Rh", "series": ["Guests on sites of Rh at the intrinsic stacking fault on (1 1 1) in fcc Rh"], "definition": "A segregation energy is that of the cell with the guest at a site, less that with it at the reference, 12.1 Å from the fault's middle. A negative one means that the fault binds the guest.", "method": "r²SCAN, with plane waves and PAW, in a fixed periodic cell of 132 sites, in which the faults lie 24 Å apart and the guest 9.3 Å from its images. The learned potential PET-MAD, which knows no charge, relaxed 15 starts, with the guest or its neighbours pushed off each site. r²SCAN relaxed every atom, from each ideal site, keeping each start's symmetry. The plane waves faded out smoothly about a cutoff of 450 eV, with Gaussian smearing of 0.2 eV, and energies are taken to zero width. It was relaxed on 4×4×1 k-points, and its energy is on 7×7×2. The DFT code's search for lower electronic states ran on each final structure, on the coarser mesh, and included magnetic ones. PBEsol and RPBE repeated the main sites as single points on r²SCAN's structures, at 360 and 360 eV. The structures were scaled by 0.995 for PBEsol and 1.014 for RPBE, which brings the pure host to that functional's own volume. There is no spin–orbit coupling, and no vibration or temperature. Neighbours are listed out to 3.28 Å, or to 1.22 times the nearest one's distance if that is more.", "known_errors": "These segregation energies haven't been checked against measurements. Wider or longer cells, or denser k-meshes, moved the energies of ten substitutional solutes in nonmagnetic elemental metals by 0.005 eV (5%) on average, and at most by 0.02. Larger cells weren't tried in compounds. A search with three times the starts and no symmetry changed one of 13 cases drawn at random, none of them an interstitial, by over 0.01 eV. That was Ni in TiN, by 0.06, which can leave its site in several directions. A metal's expansion is an estimate, corrected by the finer mesh's stress and a guessed stiffness, and can differ by 0.05 Å from its relaxed structure's.", "segregation_energy_on_the_site_nearest_the_fault's_middle_eV": {"r2SCAN": -0.263, "PBEsol": -0.26, "RPBE": -0.231}, "agreement": "The methods agree on the sign. They span 0.032, or 13% of their mean size.", "sites": [{"height_ang": -1.11, "segregation_energy_eV": {"r2SCAN": -0.263, "PBEsol": -0.26, "RPBE": -0.231}, "r2SCAN": {"without_the_guest": {"stacking": "hexagonal", "neighbours_ang": "9 Rh at 2.687, 3 Rh at 2.702", "bader_charge_e": -0.01}, "neighbours_ang": "3 Rh at 2.636, 9 Rh at 2.645", "segregation_on_the_coarser_mesh_eV": -0.34}}, {"height_ang": -3.3, "segregation_energy_eV": {"r2SCAN": -0.124, "PBEsol": -0.105, "RPBE": -0.097}, "r2SCAN": {"without_the_guest": {"stacking": "cubic", "neighbours_ang": "6 Rh at 2.684, 6 Rh at 2.688", "bader_charge_e": 0.01}, "neighbours_ang": "3 Rh at 2.628, 6 Rh at 2.634, 3 Rh at 2.648", "segregation_on_the_coarser_mesh_eV": -0.168}}, {"height_ang": -5.49, "segregation_energy_eV": {"r2SCAN": 0.012}, "r2SCAN": {"without_the_guest": {"stacking": "cubic", "neighbours_ang": "3 Rh at 2.683, 9 Rh at 2.688", "bader_charge_e": 0.0}, "neighbours_ang": "9 Rh at 2.641, 3 Rh at 2.650", "segregation_on_the_coarser_mesh_eV": 0.004}}, {"height_ang": -9.88, "segregation_energy_eV": {"r2SCAN": -0.001}, "r2SCAN": {"without_the_guest": {"stacking": "cubic", "neighbours_ang": "12 Rh at 2.688", "bader_charge_e": 0.0}, "neighbours_ang": "6 Rh at 2.640, 6 Rh at 2.647", "segregation_on_the_coarser_mesh_eV": -0.022}}, {"height_ang": 12.07, "role": "the reference", "stands_at_eV": 0.0, "r2SCAN": {"without_the_guest": {"stacking": "cubic", "neighbours_ang": "12 Rh at 2.688", "bader_charge_e": 0.0}, "neighbours_ang": "6 Rh at 2.641, 6 Rh at 2.646"}}], "relaxation_volume_at_the_reference_from_the_cell's_pressure_r2SCAN_ang3": -5.0, "clean_fault_r2SCAN": {"energy_mJ_per_m2": 248, "expansion_along_the_normal_ang": 0.0, "volume_for_each_site_ang3": 13.73}, "perfect_crystal_r2SCAN": {"space_group": "Fm-3m (225)", "unstrained_cell_to_which_the_indices_refer": {"a_ang": 3.801, "b_ang": 3.801, "c_ang": 3.801, "alpha": 90.0, "beta": 90.0, "gamma": 90.0}, "bulk_modulus_at_fixed_shape_and_sites_GPa": 281}, "structures_r2SCAN": {"about": "The atoms are those nearest the guest, in Å from it, with z along the fault's normal.", "cell_ang": [[8.063, -4.655, 0.0], [0.0, 9.311, 0.0], [0.0, 0.0, 24.144]], "at_a_height_of_-1.11_ang": ["Rh 1.320 0.762 -2.151", "Rh 0.000 -1.524 -2.151", "Rh -1.320 0.762 -2.151", "Rh 1.318 0.761 2.163", "Rh 0.000 -1.521 2.163", "Rh -1.318 0.761 2.163", "Rh 1.321 2.291 0.002", "Rh 2.645 -0.002 0.002", "Rh -1.324 -2.290 0.002", "Rh 1.324 -2.290 0.002", "Rh -2.645 -0.002 0.002", "Rh -1.321 2.291 0.002", "Rh -2.673 -1.543 -2.173", "Rh 2.673 -1.543 -2.173", "Rh 0.000 3.087 -2.173", "Rh -2.683 -1.549 2.192", "Rh 2.683 -1.549 2.192", "Rh 0.000 3.098 2.192", "Rh 0.000 0.000 4.363", "Rh -1.342 -0.775 -4.370", "Rh 0.000 1.550 -4.370", "Rh 1.342 -0.775 -4.370", "Rh 2.688 3.097 -2.173", "Rh 4.026 0.779 -2.173", "Rh -1.338 -3.876 -2.173", "Rh 1.338 -3.876 -2.173", "Rh -4.026 0.779 -2.173", "Rh -2.688 3.097 -2.173", "Rh 2.687 3.096 2.198", "Rh -4.028 -2.325 0.004"], "at_the_reference": ["Rh 1.321 2.287 0.000", "Rh 2.641 0.000 0.000", "Rh -1.321 -2.287 0.000", "Rh 1.321 -2.287 0.000", "Rh -2.641 0.000 0.000", "Rh -1.321 2.287 0.000", "Rh 1.322 0.763 -2.161", "Rh -1.322 -0.763 2.161", "Rh 1.322 -0.763 2.161", "Rh 0.000 -1.526 -2.161", "Rh 0.000 1.526 2.161", "Rh -1.322 0.763 -2.161", "Rh 2.677 1.546 2.179", "Rh -2.677 -1.546 -2.179", "Rh 0.000 -3.091 2.179", "Rh 2.677 -1.546 -2.179", "Rh -2.677 1.546 2.179", "Rh 0.000 3.091 -2.179", "Rh 1.342 0.775 4.381", "Rh -1.342 -0.775 -4.381", "Rh 0.000 -1.549 4.381", "Rh 1.342 -0.775 -4.381", "Rh -1.342 0.775 4.381", "Rh 0.000 1.549 -4.381", "Rh -4.029 -0.780 2.185", "Rh 2.690 3.099 -2.185", "Rh -2.690 -3.099 2.185", "Rh 4.029 0.780 -2.185", "Rh -1.339 -3.880 -2.185", "Rh 2.690 -3.099 2.185"]}, "run_times": ["r²SCAN relaxation of the perfect crystal, in the DFT code (1 atoms): 13 s on 8 vCPUs (AMD EPYC).", "r²SCAN relaxation of a fault, with single points of it and of the perfect crystal, in the DFT code (11 atoms): 267 s on 16 vCPUs (AMD EPYC).", "a search of a guest's sites and forms on the learned potential PET-MAD (132 atoms): 44 s on 16 vCPUs (AMD EPYC).", "r²SCAN runs of the wide cell without a guest, in the DFT code, 2 runs (132 atoms): 97 to 260 s each on 16 vCPUs (AMD EPYC).", "r²SCAN relaxation and single point of a guest at one site, in the DFT code, 5 runs (131 atoms): 1,141 to 2,223 s each on 16 vCPUs (AMD EPYC, Intel Xeon).", "PBEsol search for the perfect crystal's volume, in the DFT code (1 atoms): 7 s on 8 vCPUs (AMD EPYC).", "PBEsol single points on r²SCAN's structures, in the DFT code, 3 runs (131 atoms): 497 to 732 s each on 16 vCPUs (AMD EPYC).", "RPBE search for the perfect crystal's volume, in the DFT code (1 atoms): 8 s on 8 vCPUs (AMD EPYC).", "RPBE single points on r²SCAN's structures, in the DFT code, 3 runs (131 atoms): 459 to 751 s each on 16 vCPUs (AMD EPYC, Intel Xeon)."]}